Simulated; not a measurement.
{"material": "I4/mmm Ca₄Sb₂O(001) on Fm-3m BaS(100)", "family": "junctions of semiconductors and insulators", "design": {"substrate": "BaS", "film": "Ca4Sb2O", "fit": 1}, "method": "One abrupt interface between two stoichiometric slabs in vacuum, at 0 K, with the film strained to the substrate. Indices are on the axes of each space group's standard setting. Each crystal was relaxed beforehand in r²SCAN+rVV10 in VASP. The learned potential PET-MAD ranked its faces and endings, and with D3 chose the arrangement, and but for magnetic metals and some other magnets set the film's thinning and inner displacements and each slab's far face, which DFT holds as they are. r²SCAN+rVV10 in our DFT code (PAW, 480 eV, dipole correction) relaxed up to 6 Å on each side of the interface, and the same atoms of each slab alone, for up to three pairs of endings. The values are those of the pair with the highest work of separation less the cost of its two cuts, which is the potential's less what the bare slabs gain in DFT. Band edges are those of the unstrained bulk crystals in HSE06, plus any spin–orbit shift from r²SCAN in VASP, lined up by the atoms' potentials in each slab's middle, and followed to the interface along any field there.", "check_against_measurements": {"summary": "The valence offsets were compared with published measurements on 103 pairs, whatever face was measured, and the conduction offsets on 40, many of them derived from measured gaps. They were 0.91 and 0.93 eV off (root mean square). Half of the valence offsets were within 0.38 eV, but 19 missed by over 1 eV, and the worst by 3.9 eV. Sorted afterwards, those with a face that is said to be made neutral by a partly filled plane, or with a warning of a field, did no better than predicting no change, and those with a gap of over 6 eV were about 1.2 eV off. The work and the dipole are unchecked. About a fifth of the library was added after this comparison: most of its magnets, ordered alloys and semimetals, every crystal of over 24 atoms, and those with Pr, Nd or a noble gas.", "properties": {"valence offset": {"bar": "missed, with a mean error in a change of 0.92 eV, against a bar of 0.35 and 1.76 for predicting no change", "least_change_taken_as_resolved": "0.95 eV"}, "conduction offset": {"bar": "missed, with a mean error in a change of 0.70 eV, against a bar of 0.35 and 1.42 for predicting no change", "least_change_taken_as_resolved": "0.95 eV"}}}, "known_limit": "Our DFT code often warns that a k-mesh, which is shifted off Γ, lacks the crystal's symmetry. For 107 bulk crystals with that warning, the HSE06 gaps were within 0.1 eV of VASP's. Its effect on the slabs is untested.", "warnings": ["Nothing tests how far the two crystals would react in time, or whether this interface could be grown. Other faces, endings or oxygen contents can give very different values."], "substrate": {"formula": "BaS", "space_group": "Fm-3m", "lattice_lengths_A": [6.388, 6.388, 6.388], "face": "(100)", "cells_in_the_ending": 1, "outer_planes_before_relaxing": "BaS, BaS at 3.2 Å", "on_the_relaxed_bare_face": "each element's outermost atom lies at a depth of 0.0 Å for Ba and 0.0 Å for S", "hse06_gap_eV": 3.07, "r2scan_rvv10_gap_without_spin_orbit_coupling_eV": 2.5, "spin_orbit_coupling_included": true, "bare_ionisation_energy_eV": 4.92, "bare_electron_affinity_eV": 1.86}, "film": {"formula": "Ca4Sb2O", "space_group": "I4/mmm", "lattice_lengths_A": [4.679, 4.679, 16.253], "face": "(001)", "cells_in_the_ending": 1, "outer_planes_before_relaxing": "Ca, Sb at 0.4 Å, Ca₂O at 2.7 Å", "on_the_relaxed_bare_face": "each element's outermost atom lies at a depth of 0.0 Å for Ca, 0.3 Å for Sb and 2.5 Å for O", "note": "The lattice lengths are the unstrained crystal's, and the bare levels the strained film's.", "hse06_gap_eV": 1.36, "r2scan_rvv10_gap_without_spin_orbit_coupling_eV": 1.24, "spin_orbit_coupling_included": true, "bare_ionisation_energy_eV": 3.76, "bare_electron_affinity_eV": 2.4}, "fit": "1 cell of Ca₄Sb₂O(001) on 1 of BaS(100), with [100] along [011], in 20.4 Å² and 33 atoms; the film is strained by −3.5% and −3.5% in the plane and +1.9% along its normal", "values": {"valence_offset_eV": 2.65, "conduction_offset_eV": 0.95, "work_of_separation_J_per_m2": 1.05, "shortest_distance_across_A": 2.87, "interface_dipole_eV": 1.49, "alignment": "staggered (type II), with the lower conduction edge in BaS and the higher valence edge in Ca₄Sb₂O"}, "standard_errors": {}, "definitions": {"valence_offset_eV": "The film's valence edge less the substrate's.", "conduction_offset_eV": "The film's conduction edge less the substrate's.", "work_of_separation_J_per_m2": "The energy to part the interface into two relaxed slabs, with the film still strained.", "shortest_distance_across_A": "The shortest distance between an atom of the substrate and one of the film.", "interface_dipole_eV": "How far joining raises the film's levels against the substrate's, from where a common vacuum level puts them."}, "search": ["the learned potential PET-MAD, with D3's dispersion, relaxed 32 placings, and has a work of separation of 1.13 J/m² for this one", "BaS ends, before relaxing and in one cell of its face, in BaS, BaS at 3.2 Å", "Ca₄Sb₂O ends, before relaxing and in one cell of its face, in Ca, Sb at 0.4 Å, Ca₂O at 2.7 Å"], "other_endings": [], "bonding": "shortest distance across 2.87 Å (Ca–S, the film's atom first); contacts within 1.17 times their covalent radii and 0.7 Å of both atoms' shortest: Ca–S 4.9 per nm² at 2.87 Å, Sb–Ba 4.9 per nm² at 3.45 Å", "structure": {"cell_A": [[4.517, 0.0, 0.0], [0.0, 4.517, 0.0], [0.0, 0.0, 56.0]], "symbols": "Ba S Ba S Ba S Ba S Ba S Ba S Ca Sb Ca Ca O Sb Ca Ca Sb Ca Ca O Sb Ca Ca Sb Ca Ca O Sb Ca", "substrate_atoms": 12, "positions_from_the_learned_potential_A": [[2.26, 2.26, 7.59], [0.0, 0.0, 7.59], [0.0, 0.0, 10.73], [2.26, 2.26, 10.72], [2.26, 2.26, 13.94], [0.0, 0.0, 13.94], [0.0, 0.0, 17.13], [2.26, 2.26, 17.13], [2.26, 2.25, 20.31], [0.0, 4.51, 20.33], [0.0, 4.5, 23.48], [2.26, 2.25, 23.57], [2.26, 2.24, 48.41], [0.0, 4.5, 48.13], [2.26, 4.49, 45.8], [0.01, 2.24, 45.8], [2.27, 2.24, 45.87], [0.01, 4.5, 43.47], [2.27, 2.24, 43.01], [0.01, 4.5, 40.28], [2.27, 2.24, 39.82], [0.01, 2.24, 37.5], [2.27, 4.5, 37.51], [0.01, 4.5, 37.51], [2.27, 2.24, 35.19], [0.01, 4.5, 34.73], [2.27, 2.24, 32.0], [0.01, 4.5, 31.54], [2.27, 4.49, 29.25], [0.01, 2.24, 29.25], [2.27, 2.24, 29.31], [0.0, 4.5, 26.94], [2.26, 2.24, 26.4]], "relaxed_positions_A": [[2.26, 2.26, 7.59], [0.0, 0.0, 7.59], [0.0, 0.0, 10.73], [2.26, 2.26, 10.72], [2.26, 2.26, 13.94], [0.0, 0.0, 13.94], [0.0, 0.0, 17.13], [2.26, 2.26, 17.13], [2.26, 2.25, 20.32], [0.0, 4.51, 20.32], [0.0, 4.51, 23.5], [2.26, 2.25, 23.55], [2.26, 2.24, 48.45], [0.0, 4.5, 48.17], [2.26, 4.5, 45.83], [0.01, 2.24, 45.83], [2.26, 2.24, 45.9], [0.01, 4.5, 43.51], [2.26, 2.24, 43.05], [0.01, 4.5, 40.32], [2.26, 2.24, 39.86], [0.01, 2.24, 37.54], [2.26, 4.5, 37.54], [0.0, 4.5, 37.54], [2.26, 2.24, 35.23], [0.0, 4.5, 34.76], [2.26, 2.24, 32.03], [0.01, 4.5, 31.57], [2.26, 4.5, 29.26], [0.01, 2.24, 29.26], [2.26, 2.24, 29.27], [0.0, 4.5, 26.95], [2.26, 2.24, 26.42]], "largest_force_eV_per_A": 0.055}, "run_times": ["structure search with the learned potential PET-MAD and D3 (33 atoms): 69 s on 16 vCPUs (AMD EPYC).", "r²SCAN+rVV10 potentials and edges of a bulk crystal in our DFT code, 2 runs (2 to 7 atoms): 5 to 9 s each on 16 vCPUs (AMD EPYC).", "HSE06 band edges of a bulk crystal in our DFT code, 2 runs (2 to 7 atoms): 8 to 9 s each on 16 vCPUs (AMD EPYC).", "r²SCAN+rVV10 relaxation of a slab in our DFT code, 3 runs (12 to 33 atoms): 18 to 152 s each on 16 vCPUs (AMD EPYC, Intel Xeon).", "r²SCAN+rVV10 single point of a slab in our DFT code, 3 runs (12 to 33 atoms): 8 to 101 s each on 16 vCPUs (AMD EPYC, Intel Xeon)."]}